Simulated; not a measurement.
{"series": "On InF₃(01-12), one In atom takes one PMe₃ after another", "what_changes": "their number", "about": "These values are gathered from the members' own records, and the series may have further members that aren't given here. A pair of members is compared in the methods that have both. The methods disagree on it if two put it in opposite orders, each by more than any stated margin, and it's otherwise too close to tell if one is within that margin. Signs are counted likewise. A percentage is null where the mean size is within the margin. Agreement between methods doesn't show that they're right.", "quantities": [{"quantity": "the energy of the whole removal from this site, in eV", "methods_and_checks": ["A model of a step in thermal atomic layer etching. Materials and reagents are varied systematically, so this pair needn't be a known or workable etch. Each value is the energy of its equation's right side less the left, so a large positive one is a very unfavourable step. What isn't in square brackets is a gas. Each gas is the one written molecule, though some would condense or form dimers, as those of Al and Ga do strongly. Plane-wave PAW DFT, with no zero-point terms. Learned potentials proposed the structures, r²SCAN+rVV10 converged them, and any other method is a single point on those. RPBE has no dispersion term, so can put a state that dispersion binds, as it does a large adsorbed molecule, far too high. This sort of step hasn't been checked against measurements on surfaces. With two or more ligands on the atom, one search alone can miss a far lower form. "], "members": [{"member": "1", "note": "[surface] + PMe₃ → [vacancy] + InF₃(PMe₃).", "r²SCAN+rVV10": 3.11, "HSE06-D3(BJ)": 2.69, "rev-vdW-DF2": 2.28, "RPBE": 1.18, "ωB97M-V": 3.04}, {"member": "2", "note": "[surface] + 2 PMe₃ → [vacancy] + InF₃(PMe₃)₂.", "r²SCAN+rVV10": 1.99, "HSE06-D3(BJ)": 1.64, "rev-vdW-DF2": 1.31, "RPBE": 0.55, "ωB97M-V": 2.03}], "agreement": {"margin": 0.03, "all methods but RPBE": {"on_each_member's_sign": {"agree": 2, "disagree": 0}, "on_each_pair's_order": {"agree": 1, "disagree": 0}}, "all methods": {"on_each_member's_sign": {"agree": 2, "disagree": 0}, "on_each_pair's_order": {"agree": 1, "disagree": 0}}, "HSE06-D3(BJ) against r²SCAN+rVV10": {"on_each_member's_sign": {"agree": 2, "disagree": 0}, "on_each_pair's_order": {"agree": 1, "disagree": 0}, "mean_difference": -0.385, "mean_absolute_difference_as_percent_of_the_mean_size": 15.1, "mean_absolute_difference_in_changes_between_members_as_percent_of_their_mean_size": 6.2}, "rev-vdW-DF2 against r²SCAN+rVV10": {"on_each_member's_sign": {"agree": 2, "disagree": 0}, "on_each_pair's_order": {"agree": 1, "disagree": 0}, "mean_difference": -0.755, "mean_absolute_difference_as_percent_of_the_mean_size": 29.6, "mean_absolute_difference_in_changes_between_members_as_percent_of_their_mean_size": 13.4}, "ωB97M-V against r²SCAN+rVV10": {"on_each_member's_sign": {"agree": 2, "disagree": 0}, "on_each_pair's_order": {"agree": 1, "disagree": 0}, "mean_difference": -0.015, "mean_absolute_difference_as_percent_of_the_mean_size": 2.2, "mean_absolute_difference_in_changes_between_members_as_percent_of_their_mean_size": 9.8}, "RPBE against r²SCAN+rVV10": {"on_each_member's_sign": {"agree": 2, "disagree": 0}, "on_each_pair's_order": {"agree": 1, "disagree": 0}, "mean_difference": -1.69, "mean_absolute_difference_as_percent_of_the_mean_size": 66.1, "mean_absolute_difference_in_changes_between_members_as_percent_of_their_mean_size": 43.8}}}, {"quantity": "the energy of the whole removal from the bulk crystal, in eV", "methods_and_checks": ["A model of a step in thermal atomic layer etching. Materials and reagents are varied systematically, so this pair needn't be a known or workable etch. Each value is the energy of its equation's right side less the left, so a large positive one is a very unfavourable step. What isn't in square brackets is a gas. Each gas is the one written molecule, though some would condense or form dimers, as those of Al and Ga do strongly. Plane-wave PAW DFT, with no zero-point terms. Learned potentials proposed the structures, r²SCAN+rVV10 converged them, and any other method is a single point on those. RPBE has no dispersion term, so can put a state that dispersion binds, as it does a large adsorbed molecule, far too high. This sort of step hasn't been checked against measurements on surfaces. With two or more ligands on the atom, one search alone can miss a far lower form. "], "members": [{"member": "1", "note": "[In's share of the crystal] + PMe₃ → InF₃(PMe₃).", "r²SCAN+rVV10": 1.92, "HSE06-D3(BJ)": 1.61, "rev-vdW-DF2": 1.37, "RPBE": 0.64, "ωB97M-V": 1.87}, {"member": "2", "note": "[In's share of the crystal] + 2 PMe₃ → InF₃(PMe₃)₂.", "r²SCAN+rVV10": 0.81, "HSE06-D3(BJ)": 0.56, "rev-vdW-DF2": 0.4, "RPBE": 0.01, "ωB97M-V": 0.86}], "agreement": {"margin": 0.03, "all methods but RPBE": {"on_each_member's_sign": {"agree": 2, "disagree": 0}, "on_each_pair's_order": {"agree": 1, "disagree": 0}}, "all methods": {"on_each_member's_sign": {"agree": 1, "disagree": 0, "too_close_to_tell": 1}, "on_each_pair's_order": {"agree": 1, "disagree": 0}}, "HSE06-D3(BJ) against r²SCAN+rVV10": {"on_each_member's_sign": {"agree": 2, "disagree": 0}, "on_each_pair's_order": {"agree": 1, "disagree": 0}, "mean_difference": -0.28, "mean_absolute_difference_as_percent_of_the_mean_size": 20.5, "mean_absolute_difference_in_changes_between_members_as_percent_of_their_mean_size": 5.4}, "rev-vdW-DF2 against r²SCAN+rVV10": {"on_each_member's_sign": {"agree": 2, "disagree": 0}, "on_each_pair's_order": {"agree": 1, "disagree": 0}, "mean_difference": -0.48, "mean_absolute_difference_as_percent_of_the_mean_size": 35.2, "mean_absolute_difference_in_changes_between_members_as_percent_of_their_mean_size": 12.6}, "ωB97M-V against r²SCAN+rVV10": {"on_each_member's_sign": {"agree": 2, "disagree": 0}, "on_each_pair's_order": {"agree": 1, "disagree": 0}, "mean_difference": 0.0, "mean_absolute_difference_as_percent_of_the_mean_size": 3.7, "mean_absolute_difference_in_changes_between_members_as_percent_of_their_mean_size": 9.0}, "RPBE against r²SCAN+rVV10": {"on_each_member's_sign": {"agree": 1, "disagree": 0, "too_close_to_tell": 1}, "on_each_pair's_order": {"agree": 1, "disagree": 0}, "mean_difference": -1.04, "mean_absolute_difference_as_percent_of_the_mean_size": 76.2, "mean_absolute_difference_in_changes_between_members_as_percent_of_their_mean_size": 43.2}}}]}